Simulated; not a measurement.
{"material": "P6₃/mmc RhTe(10-10) on P6₃/m Si₃N₄(10-10)", "family": "metals on semiconductors and insulators", "design": {"substrate": "Si3N4", "film": "RhTe", "fit": 1}, "method": "One abrupt interface between two stoichiometric slabs in vacuum, at 0 K, with the film strained to the substrate. Indices are on the axes of each space group's standard setting. Each crystal was relaxed beforehand in r²SCAN+rVV10 in VASP. The learned potential PET-MAD ranked its faces and endings, and with D3 chose the arrangement, and but for magnetic metals and some other magnets set the film's thinning and inner displacements and each slab's far face, which DFT holds as they are. r²SCAN+rVV10 in our DFT code (PAW, 480 eV, dipole correction) relaxed up to 6 Å on each side of the interface, and the same atoms of each slab alone, for up to three pairs of endings. The values are those of the pair with the highest work of separation less the cost of its two cuts, which is the potential's less what the bare slabs gain in DFT. Band edges are those of the unstrained bulk crystals in HSE06, plus any spin–orbit shift from r²SCAN in VASP, lined up by the atoms' potentials in each slab's middle, and followed to the interface along any field there.", "check_against_measurements": {"summary": "The barriers were compared with published measurements on 249 pairs, whatever face was measured and with a pair's two barriers related by its measured gap, and were 0.45 eV off for electrons and 0.53 for holes (root mean square), with the largest misses on wide gaps. Their differences between two substrates under one metal beat predicting none, though for electrons only narrowly without the gaps of over 5 eV, but those between two metals on one substrate didn't: they were 0.44 eV off against 0.38, though 70% of those measured at 0.2 eV or more had the right sign. The works were compared with those of 62 pairs, mostly from liquid drops on ceramics or glass and then raised by 28% (the median by which the solid metals' calculated surface energies exceed their liquids' measured surface tensions), and were 0.76 J/m² too high on average, most of all on nitrides, SiC and diamond, and their differences were worse than predicting none (1.04 against 0.54 J/m²). The dipole is unchecked. Where two metals' barriers were calculated to differ by 0.65 eV or more, the measured difference was typically a third of that, so a ranking of metals is the calculation's, and may not hold in real contacts. The 25 electron barriers that were calculated at 0.6 eV or less, with 1.5 eV or more for holes, were 0.5 eV too low on average. About a fifth of the library was added after this comparison: most of its magnets, ordered alloys and semimetals, every crystal of over 24 atoms, and those with Pr, Nd or a noble gas. Eleven electron barriers with those metals, seven of them Cr's, were then 0.77 eV off, or 0.43 without Cr on BN, which was 2.2 eV too low. Three more were stopped unfinished.", "properties": {"electron barrier": {"bar": "missed, with an error in a change of substrate of 0.63 eV, against a bar of 0.40 and 1.31 for predicting no change", "least_change_taken_as_resolved": "0.65 eV"}, "hole barrier": {"bar": "missed, with an error in a change of substrate of 0.80 eV, against a bar of 0.40 and 1.71 for predicting no change", "least_change_taken_as_resolved": "0.8 eV"}}, "failed": {"a barrier's change between two metals on one substrate": "an error of 0.44 eV, against a bar of 0.40 and 0.38 for predicting no change", "work of separation": "an error in a change of 1.04 J/m², against a bar of 0.45 and 0.54 for predicting no change"}}, "known_limit": "Against measurements of liquid metals on crystals with a gap, this method's works of separation did worse than predicting no change. They are those of ideal, clean faces, and can be many times the measured ones, above all on diamond, SiC and nitrides.", "warnings": ["Nothing tests how far the two crystals would react in time, or whether this interface could be grown. Other faces, endings or oxygen contents can give very different values."], "caution": "Some of these results are doubtful; see the notes after them.", "substrate": {"formula": "Si3N4", "space_group": "P6_3/m", "lattice_lengths_A": [7.597, 7.597, 2.903], "face": "(10-10)", "cells_in_the_ending": 1, "outer_planes_before_relaxing": "Si, N₃ at 0.6 Å, Si at 1.1 Å, Si at 1.5 Å", "on_the_relaxed_bare_face": "each element's outermost atom lies at a depth of 0.0 Å for N and 0.1 Å for Si", "hse06_gap_eV": 5.79, "r2scan_rvv10_gap_without_spin_orbit_coupling_eV": 4.97, "spin_orbit_coupling_included": false, "bare_ionisation_energy_eV": 7.53, "bare_electron_affinity_eV": 1.74}, "film": {"formula": "RhTe", "space_group": "P6_3/mmc", "lattice_lengths_A": [4.006, 4.006, 5.693], "face": "(10-10)", "cells_in_the_ending": 1, "outer_planes_before_relaxing": "Te, Rh₂ at 1.2 Å, Te at 2.3 Å", "on_the_relaxed_bare_face": "each element's outermost atom lies at a depth of 0.0 Å for Te and 1.2 Å for Rh", "note": "The lattice lengths are the unstrained crystal's, and the bare levels the strained film's.", "bare_work_function_eV": 4.75}, "fit": "4 cells of RhTe(10-10) on 4 of Si₃N₄(10-10), with [1-210] along [1-213], in 88.2 Å² and 232 atoms; the film is strained by +1.5% and −4.8% in the plane and +2.0% along its normal", "values": {"electron_barrier_eV": 4.03, "hole_barrier_eV": 1.76, "work_of_separation_J_per_m2": 1.11, "shortest_distance_across_A": 2.08, "interface_dipole_eV": -1.02}, "standard_errors": {"electron_barrier_eV": 0.05, "hole_barrier_eV": 0.05, "interface_dipole_eV": 0.05}, "definitions": {"electron_barrier_eV": "The substrate's conduction edge less the Fermi level.", "hole_barrier_eV": "The Fermi level less the substrate's valence edge.", "work_of_separation_J_per_m2": "The energy to part the interface into two relaxed slabs, with the film still strained.", "shortest_distance_across_A": "The shortest distance between an atom of the substrate and one of the film.", "interface_dipole_eV": "How far joining raises the film's levels against the substrate's, from where a common vacuum level puts them.", "standard_errors": "Rough allowances for tied endings, a field in a slab, charge in r²SCAN's bands or a semimetal's gap on the k-mesh. They aren't statistical, and leave out the method's own error."}, "search": ["the learned potential PET-MAD, with D3's dispersion, relaxed 32 placings, and has a work of separation of 1.07 J/m² for this one", "Si₃N₄ ends, before relaxing and in one cell of its face, in Si, N₃ at 0.6 Å, Si at 1.1 Å, Si at 1.5 Å", "RhTe ends, before relaxing and in one cell of its face, in Te, Rh₂ at 1.2 Å, Te at 2.3 Å"], "other_endings": [], "bonding": "shortest distance across 2.08 Å (Te–N, the film's atom first); contacts within 1.17 times their covalent radii and 0.7 Å of both atoms' shortest: Te–N 3.4 per nm² at 2.08–2.10 Å, Rh–N 1.1 per nm² at 2.15 Å, Rh–Si 3.4 per nm² at 2.26–2.33 Å, Te–Si 1.1 per nm² at 2.54 Å", "structure": {"cell_A": [[2.903, 7.597, 0.0], [-8.708, 7.597, 0.0], [0.0, 0.0, 46.08]], "symbols": "Si N N N Si Si N N Si Si N N N Si Si N N N Si Si N N Si Si N N N Si Si N N N Si Si N N Si Si N N N Si Si N N N Si Si N N Si Si N N N Si Si N N N Si Si N N Si Si N N N Si Si N N N Si Si N N Si Si N N N Si Si N N N Si Si N N Si Si N N N Si Si N N N Si Si N N Si Si N N N Si Si N N N Si Si N N Si Si N N N Si Si N N N Si Si N N Si Si N N N Si Si N N N Si Si N N Si Si N N N Si Si N N N Si Si N N Si Si N N N Si Te Rh Rh Te Te Rh Rh Te Te Rh Rh Te Te Rh Rh Te Te Rh Rh Te Te Rh Rh Te Te Rh Rh Te Te Rh Rh Te Te Rh Rh Te Te Rh Rh Te Te Rh Rh Te Te Rh Rh Te Te Rh Rh Te Te Rh Rh Te Te Rh Rh Te Te Rh Rh Te", "substrate_atoms": 168, "positions_from_the_learned_potential_A": [[-7.98, 7.37, 6.89], [-3.63, 11.39, 6.71], [-6.53, 6.57, 6.82], [-5.08, 8.99, 7.01], [-3.63, 9.93, 7.41], [-3.63, 12.61, 7.78], [-5.08, 12.87, 8.74], [-3.63, 9.95, 9.17], [-5.08, 10.01, 10.11], [-5.08, 13.0, 10.47], [-6.53, 6.23, 10.91], [-5.08, 8.61, 11.13], [-5.08, 11.4, 11.14], [-3.63, 7.81, 11.62], [-5.08, 11.18, 12.86], [-6.53, 7.6, 13.34], [-3.63, 10.37, 13.36], [-5.08, 12.77, 13.56], [-6.53, 6.0, 14.01], [-3.63, 8.97, 14.38], [-5.08, 9.0, 15.33], [-6.53, 6.19, 15.73], [-5.08, 13.82, 16.68], [-5.08, 9.19, 17.05], [-3.63, 10.03, 17.5], [-5.08, 12.42, 17.7], [-5.08, 7.6, 17.72], [-3.63, 11.61, 18.2], [-7.98, 7.38, 19.44], [-3.63, 11.42, 19.91], [-6.53, 6.58, 19.96], [-5.09, 8.98, 20.08], [-3.64, 9.81, 20.52], [-3.62, 12.77, 20.98], [-5.06, 12.8, 21.95], [-3.64, 10.0, 22.22], [-5.08, 9.97, 23.17], [-5.05, 12.81, 23.7], [-6.53, 6.05, 24.28], [-5.07, 8.4, 23.9], [-5.12, 11.23, 24.32], [-3.64, 7.73, 24.59], [-5.08, 7.37, 6.89], [-3.63, 3.79, 6.71], [-3.63, 6.57, 6.82], [-2.18, 8.99, 7.01], [-0.73, 9.93, 7.41], [-3.63, 5.01, 7.78], [-5.08, 5.27, 8.74], [-0.73, 9.95, 9.17], [-2.18, 10.01, 10.11], [-5.08, 5.4, 10.47], [-3.63, 6.23, 10.91], [-2.18, 8.61, 11.13], [-2.18, 11.4, 11.14], [-0.73, 7.81, 11.62], [-2.18, 11.18, 12.86], [-3.63, 7.6, 13.34], [-0.73, 10.37, 13.36], [-5.08, 5.17, 13.56], [-3.63, 6.0, 14.01], [-0.73, 8.97, 14.38], [-2.18, 9.0, 15.33], [-3.63, 6.19, 15.73], [-5.08, 6.22, 16.68], [-2.18, 9.19, 17.05], [-0.73, 10.03, 17.5], [-5.08, 4.82, 17.7], [-2.18, 7.6, 17.72], [-3.63, 4.01, 18.2], [-5.08, 7.38, 19.44], [-3.63, 3.82, 19.91], [-3.63, 6.58, 19.97], [-2.17, 8.99, 20.09], [-0.71, 9.81, 20.54], [-3.63, 5.17, 21.01], [-5.09, 5.18, 21.97], [-0.69, 9.97, 22.25], [-2.18, 9.89, 23.1], [-5.09, 5.21, 23.72], [-3.65, 6.04, 24.19], [-2.16, 8.38, 23.93], [-2.23, 11.16, 24.23], [-0.74, 7.69, 24.69], [0.72, 7.37, 6.89], [-6.53, 11.39, 6.71], [2.18, 6.57, 6.82], [-7.98, 8.99, 7.01], [-6.53, 9.93, 7.41], [-6.53, 12.61, 7.78], [0.73, 5.27, 8.74], [-6.53, 9.95, 9.17], [0.73, 2.41, 10.11], [0.72, 5.4, 10.47], [2.18, 6.23, 10.91], [-7.98, 8.61, 11.13], [0.73, 3.8, 11.14], [-6.53, 7.81, 11.62], [0.73, 3.58, 12.86], [2.18, 7.6, 13.34], [-6.53, 10.37, 13.36], [0.73, 5.17, 13.56], [2.18, 6.0, 14.01], [-6.53, 8.97, 14.38], [-7.98, 9.0, 15.33], [2.18, 6.19, 15.73], [0.73, 6.22, 16.68], [-7.98, 9.19, 17.05], [-6.53, 10.03, 17.5], [0.73, 4.82, 17.7], [-7.98, 7.6, 17.72], [-6.53, 11.61, 18.2], [0.73, 7.38, 19.44], [-6.52, 11.42, 19.9], [2.18, 6.58, 19.97], [-7.99, 8.98, 20.1], [-6.53, 9.81, 20.53], [-6.52, 12.77, 20.99], [0.72, 5.18, 21.94], [-6.53, 10.01, 22.23], [0.75, 2.36, 23.17], [0.7, 5.22, 23.67], [2.17, 6.03, 24.12], [-7.94, 8.4, 23.92], [0.78, 3.63, 24.33], [-6.48, 7.76, 24.66], [-2.18, 7.37, 6.89], [-0.72, 3.79, 6.71], [-0.73, 6.57, 6.82], [0.73, 8.99, 7.01], [-0.73, 2.33, 7.41], [-0.73, 5.01, 7.78], [-2.18, 5.27, 8.74], [-0.73, 2.35, 9.17], [-2.18, 2.41, 10.11], [-2.18, 5.4, 10.47], [-0.73, 6.23, 10.91], [0.73, 8.61, 11.13], [-2.18, 3.8, 11.14], [2.18, 7.81, 11.62], [-2.18, 3.58, 12.86], [-0.73, 7.6, 13.34], [-0.73, 2.78, 13.36], [-2.18, 5.17, 13.56], [-0.73, 6.0, 14.01], [-0.73, 1.38, 14.38], [0.73, 9.0, 15.33], [-0.73, 6.19, 15.73], [-2.18, 6.22, 16.68], [0.73, 9.19, 17.05], [-0.73, 2.43, 17.5], [-2.18, 4.82, 17.7], [0.73, 7.6, 17.72], [-0.73, 4.01, 18.2], [-2.18, 7.38, 19.44], [-0.72, 3.81, 19.92], [-0.73, 6.58, 19.96], [0.74, 8.98, 20.1], [-0.72, 2.22, 20.57], [-0.74, 5.17, 20.99], [-2.17, 5.19, 21.97], [-0.74, 2.4, 22.29], [-2.19, 2.39, 23.26], [-2.18, 5.2, 23.74], [-0.71, 6.04, 24.2], [0.72, 8.44, 24.08], [-2.19, 3.64, 24.39], [2.2, 7.69, 24.41], [-5.11, 8.75, 39.37], [-7.08, 7.31, 38.11], [-4.58, 6.39, 38.11], [-4.01, 4.0, 37.11], [-5.83, 6.86, 35.85], [-4.92, 13.03, 34.73], [-2.38, 12.08, 34.73], [-3.29, 5.91, 33.53], [-5.1, 8.76, 32.36], [-7.15, 7.29, 31.11], [-4.57, 6.44, 31.26], [-4.07, 4.06, 30.2], [-6.01, 6.81, 28.73], [-6.38, 8.7, 26.84], [-3.81, 8.33, 26.78], [-2.89, 5.86, 27.11], [-3.65, 12.55, 39.37], [-5.62, 11.11, 38.11], [-3.13, 10.19, 38.11], [-2.56, 7.8, 37.11], [-4.37, 10.65, 35.85], [-6.37, 9.23, 34.73], [-3.83, 8.28, 34.73], [-1.83, 9.71, 33.53], [-3.65, 12.56, 32.36], [-5.64, 11.09, 31.05], [-3.11, 10.18, 31.26], [-2.57, 7.82, 30.0], [-4.35, 10.61, 28.7], [-5.12, 12.92, 27.73], [-5.09, 4.57, 27.93], [-2.13, 10.35, 26.16], [-1.48, 3.05, 39.37], [-0.54, 9.21, 38.11], [1.95, 8.29, 38.11], [-6.19, 13.5, 37.11], [0.7, 8.76, 35.85], [-1.29, 7.33, 34.73], [1.25, 6.38, 34.73], [-8.36, 7.81, 33.53], [-1.47, 3.06, 32.36], [-0.56, 9.25, 31.15], [1.95, 8.3, 31.19], [-6.23, 13.47, 30.04], [0.51, 9.19, 28.61], [-2.58, 3.35, 26.47], [-0.06, 2.59, 27.75], [-0.06, 0.12, 26.83], [-0.03, 6.85, 39.37], [-2.0, 5.41, 38.11], [0.5, 4.49, 38.11], [-7.64, 9.7, 37.11], [-0.75, 4.96, 35.85], [-2.74, 3.53, 34.73], [-0.2, 2.58, 34.73], [-6.91, 11.61, 33.53], [-0.02, 6.86, 32.36], [-2.01, 5.43, 31.15], [0.53, 4.43, 31.28], [-7.67, 9.7, 30.03], [-0.63, 4.87, 28.88], [-1.17, 7.96, 26.93], [0.97, 6.68, 28.12], [-6.66, 11.09, 26.01]], "relaxed_positions_A": [[-7.98, 7.37, 6.89], [-3.63, 11.39, 6.71], [-6.53, 6.57, 6.82], [-5.08, 8.99, 7.01], [-3.63, 9.93, 7.41], [-3.63, 12.61, 7.78], [-5.08, 12.87, 8.74], [-3.63, 9.95, 9.17], [-5.08, 10.01, 10.11], [-5.08, 13.0, 10.47], [-6.53, 6.23, 10.91], [-5.08, 8.61, 11.13], [-5.08, 11.4, 11.14], [-3.63, 7.81, 11.62], [-5.08, 11.18, 12.86], [-6.53, 7.6, 13.34], [-3.63, 10.37, 13.36], [-5.08, 12.77, 13.56], [-6.53, 6.0, 14.01], [-3.63, 8.97, 14.38], [-5.08, 9.0, 15.33], [-6.53, 6.19, 15.73], [-5.08, 13.82, 16.68], [-5.08, 9.19, 17.05], [-3.63, 10.03, 17.5], [-5.08, 12.42, 17.7], [-5.08, 7.6, 17.72], [-3.63, 11.61, 18.2], [-7.98, 7.38, 19.44], [-3.63, 11.42, 19.91], [-6.53, 6.58, 19.97], [-5.09, 8.99, 20.06], [-3.63, 9.81, 20.51], [-3.62, 12.77, 20.99], [-5.07, 12.78, 21.95], [-3.64, 9.97, 22.21], [-5.08, 9.89, 23.13], [-5.06, 12.78, 23.7], [-6.53, 5.99, 24.29], [-5.09, 8.32, 23.83], [-5.13, 11.16, 24.3], [-3.66, 7.66, 24.56], [-5.08, 7.37, 6.89], [-3.63, 3.79, 6.71], [-3.63, 6.57, 6.82], [-2.18, 8.99, 7.01], [-0.73, 9.93, 7.41], [-3.63, 5.01, 7.78], [-5.08, 5.27, 8.74], [-0.73, 9.95, 9.17], [-2.18, 10.01, 10.11], [-5.08, 5.4, 10.47], [-3.63, 6.23, 10.91], [-2.18, 8.61, 11.13], [-2.18, 11.4, 11.14], [-0.73, 7.81, 11.62], [-2.18, 11.18, 12.86], [-3.63, 7.6, 13.34], [-0.73, 10.37, 13.36], [-5.08, 5.17, 13.56], [-3.63, 6.0, 14.01], [-0.73, 8.97, 14.38], [-2.18, 9.0, 15.33], [-3.63, 6.19, 15.73], [-5.08, 6.22, 16.68], [-2.18, 9.19, 17.05], [-0.73, 10.03, 17.5], [-5.08, 4.82, 17.7], [-2.18, 7.6, 17.72], [-3.63, 4.01, 18.2], [-5.08, 7.38, 19.44], [-3.63, 3.82, 19.92], [-3.63, 6.58, 19.98], [-2.18, 8.99, 20.07], [-0.72, 9.81, 20.54], [-3.63, 5.17, 21.02], [-5.09, 5.16, 21.98], [-0.72, 9.95, 22.25], [-2.19, 9.84, 23.13], [-5.1, 5.15, 23.74], [-3.65, 5.96, 24.2], [-2.18, 8.31, 23.91], [-2.26, 11.1, 24.29], [-0.76, 7.65, 24.71], [0.72, 7.37, 6.89], [-6.53, 11.39, 6.71], [2.18, 6.57, 6.82], [-7.98, 8.99, 7.01], [-6.53, 9.93, 7.41], [-6.53, 12.61, 7.78], [0.73, 5.27, 8.74], [-6.53, 9.95, 9.17], [0.73, 2.41, 10.11], [0.72, 5.4, 10.47], [2.18, 6.23, 10.91], [-7.98, 8.61, 11.13], [0.73, 3.8, 11.14], [-6.53, 7.81, 11.62], [0.73, 3.58, 12.86], [2.18, 7.6, 13.34], [-6.53, 10.37, 13.36], [0.73, 5.17, 13.56], [2.18, 6.0, 14.01], [-6.53, 8.97, 14.38], [-7.98, 9.0, 15.33], [2.18, 6.19, 15.73], [0.73, 6.22, 16.68], [-7.98, 9.19, 17.05], [-6.53, 10.03, 17.5], [0.73, 4.82, 17.7], [-7.98, 7.6, 17.72], [-6.53, 11.61, 18.2], [0.73, 7.38, 19.44], [-6.53, 11.42, 19.91], [2.18, 6.58, 19.97], [-8.0, 8.98, 20.08], [-6.54, 9.81, 20.52], [-6.53, 12.76, 21.0], [0.72, 5.17, 21.95], [-6.54, 9.98, 22.21], [0.73, 2.3, 23.15], [0.7, 5.17, 23.7], [2.17, 5.97, 24.18], [-7.96, 8.32, 23.86], [0.79, 3.55, 24.33], [-6.49, 7.71, 24.65], [-2.18, 7.37, 6.89], [-0.72, 3.79, 6.71], [-0.73, 6.57, 6.82], [0.73, 8.99, 7.01], [-0.73, 2.33, 7.41], [-0.73, 5.01, 7.78], [-2.18, 5.27, 8.74], [-0.73, 2.35, 9.17], [-2.18, 2.41, 10.11], [-2.18, 5.4, 10.47], [-0.73, 6.23, 10.91], [0.73, 8.61, 11.13], [-2.18, 3.8, 11.14], [2.18, 7.81, 11.62], [-2.18, 3.58, 12.86], [-0.73, 7.6, 13.34], [-0.73, 2.78, 13.36], [-2.18, 5.17, 13.56], [-0.73, 6.0, 14.01], [-0.73, 1.38, 14.38], [0.73, 9.0, 15.33], [-0.73, 6.19, 15.73], [-2.18, 6.22, 16.68], [0.73, 9.19, 17.05], [-0.73, 2.43, 17.5], [-2.18, 4.82, 17.7], [0.73, 7.6, 17.72], [-0.73, 4.01, 18.2], [-2.18, 7.38, 19.44], [-0.73, 3.81, 19.92], [-0.73, 6.58, 19.96], [0.73, 8.98, 20.08], [-0.74, 2.22, 20.55], [-0.74, 5.17, 21.0], [-2.18, 5.17, 21.97], [-0.75, 2.38, 22.28], [-2.2, 2.34, 23.26], [-2.18, 5.14, 23.75], [-0.72, 5.98, 24.23], [0.7, 8.37, 24.04], [-2.22, 3.57, 24.4], [2.19, 7.65, 24.4], [-5.05, 9.02, 39.5], [-7.02, 7.57, 38.24], [-4.52, 6.66, 38.24], [-3.96, 4.27, 37.24], [-5.77, 7.12, 35.98], [-4.86, 13.29, 34.86], [-2.32, 12.34, 34.86], [-3.23, 6.17, 33.66], [-5.04, 9.02, 32.49], [-7.06, 7.54, 31.24], [-4.5, 6.66, 31.39], [-4.0, 4.32, 30.23], [-5.65, 7.24, 28.94], [-6.46, 8.63, 26.79], [-3.84, 8.13, 26.76], [-2.65, 5.82, 27.11], [-3.6, 12.81, 39.5], [-5.57, 11.37, 38.24], [-3.07, 10.46, 38.24], [-2.5, 8.07, 37.24], [-4.32, 10.92, 35.98], [-6.32, 9.49, 34.86], [-3.77, 8.55, 34.86], [-1.78, 9.97, 33.66], [-3.59, 12.82, 32.49], [-5.6, 11.44, 31.27], [-3.06, 10.51, 31.33], [-2.5, 8.1, 30.09], [-4.32, 11.13, 28.93], [-4.78, 13.54, 28.05], [-5.04, 4.93, 27.93], [-2.3, 10.42, 26.27], [-1.42, 3.32, 39.5], [-0.49, 9.47, 38.24], [2.01, 8.56, 38.24], [-6.13, 13.76, 37.24], [0.76, 9.02, 35.98], [-1.24, 7.6, 34.86], [1.31, 6.65, 34.86], [-8.31, 8.07, 33.66], [-1.42, 3.32, 32.49], [-0.51, 9.49, 31.26], [2.04, 8.58, 31.42], [-6.16, 13.79, 30.21], [0.42, 9.31, 28.7], [-2.69, 3.29, 26.48], [-0.24, 2.74, 27.94], [-0.19, 0.38, 26.86], [0.03, 7.12, 39.5], [-1.94, 5.67, 38.24], [0.56, 4.76, 38.24], [-7.58, 9.96, 37.24], [-0.69, 5.22, 35.98], [-2.69, 3.8, 34.86], [-0.14, 2.85, 34.86], [-6.86, 11.87, 33.66], [0.04, 7.12, 32.49], [-1.94, 5.71, 31.26], [0.55, 4.63, 31.46], [-7.59, 9.93, 30.12], [-0.61, 5.07, 29.07], [-1.17, 8.05, 26.96], [1.02, 6.82, 28.26], [-6.52, 10.96, 25.86]], "largest_force_eV_per_A": 0.059}, "notes_on_the_results": {"warnings": ["The slab of Si₃N₄ carries a field, by which its levels are put 0.36 eV higher at the interface than in its middle. The values are less sure for that.", "Alone, the slab of Si₃N₄ has states deep in its gap, as a face that isn't fully reconstructed does. Its bare levels, the dipole and the work may therefore be far from a real surface's, and so may the line-up where the crystals hardly bond.", "The joined cell has rearranged, moving an atom of Rh in RhTe by 1.4 Å, and another search could end elsewhere.", "The crystals have begun to react or mix, and the values include that. These atoms have lost at least half of their shortest bonds to their own crystal, and are bonded to the other: 1 Te of RhTe (from Rh to N)."]}, "run_times": ["structure search with the learned potential PET-MAD and D3 (232 atoms): 872 s on 16 vCPUs (AMD EPYC).", "r²SCAN+rVV10 potentials and edges of a bulk crystal in our DFT code (14 atoms): 7 s on 16 vCPUs (AMD EPYC).", "HSE06 band edges of a bulk crystal in our DFT code (14 atoms): 12 s on 16 vCPUs (AMD EPYC).", "r²SCAN+rVV10 relaxation of a slab in our DFT code, 3 runs (64 to 232 atoms): 69 to 832 s each on 16 vCPUs (AMD EPYC, Intel Xeon).", "r²SCAN+rVV10 single point of a slab in our DFT code (232 atoms): 500 s on 60 vCPUs (Intel Xeon).", "r²SCAN+rVV10 single point of a slab in our DFT code, 2 runs (64 to 168 atoms): 130 to 341 s each on 16 vCPUs (Intel Xeon)."]}